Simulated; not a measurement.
{"formula": "Ti2O", "space_group": "Pnnm", "property": "orbital make-up of the electronic states", "method": {"name": "r²SCAN, with Löwdin's projections of the states", "program": "our DFT code", "known_error": "In our tests on 61 crystals, our DFT code and VASP agreed within 0.05 eV on a centre and 1 point on a share nine times in ten, but another choice of orbitals often changes a share by 10 to 60% of itself, and typically moves a centre by 0.1 eV, or by 0.3 for an early metal's d and 0.7 for a metal's p."}, "notes": ["Our DFT code projects the states on free atoms' orbitals, made orthogonal by Löwdin's method, and our own script averages over energy, so counts and shares are approximate.", "A shell's centre is the mean energy of the middle 80% of its filled states, over all its element's atoms, and its marks are the means around their 10% and 90% points. Its count includes its share of the bonds, so a formally empty shell has one too.", "What a shell has below the lowest energy that is counted, as in the 2s bands of N, O and F, is left out, so its count can be short.", "Energies are from the Fermi level, and states are counted down to −12 eV. A shell may have gaps between its marks, so its centre is a mean and needn't be a level. Weight in a distant band can pull a mark far out, and the centre too.", "Densities of states are of both spins, and are converged to about 5%, except beside narrow peaks and in dips. Those at the Fermi level are averaged over about 0.1 eV, so beside a steep edge they take in its tail.", "The rest of the states lies in shells that aren't named, such as most elements' outer s, or in no orbital, as between the atoms. Most metals' empty p shells aren't projected on, so their neighbours' counts and shares take in part of that weight."], "values": {"filled_shells": {"Ti 3d": {"electrons_per_atom": 2.8, "centre_eV": -1.85, "lower_mark_eV": -6.9, "upper_mark_eV": -0.5}, "O 2p": {"electrons_per_atom": 4.9, "centre_eV": -7.39, "lower_mark_eV": -8.3, "upper_mark_eV": -6.2}}, "states_at_the_fermi_level_per_eV_per_atom": 0.36, "mean_states_per_eV_per_atom_in_ranges_from_the_fermi_level": {"−1.5 to 0 eV": 0.78, "−0.3 to 0 eV": 0.36, "0 to 0.3 eV": 0.38, "0 to 1.5 eV": 0.68}, "shares_at_the_fermi_level_percent": {"Ti 3d": 93, "O 2p": 3, "the rest": 5}, "states_at_the_fermi_level_per_eV_per_atom_of_its_element": {"Ti 3d": 0.51, "O 2p": 0.028}}, "structure": {"cell": {"a": 4.76, "b": 5.108, "c": 8.936}, "sites": [["Ti", "4g", 0.2712, 0.3246, 0], ["Ti", "8h", 0.2439, 0.3364, 0.3299], ["O", "2a", 0, 0, 0], ["O", "4f", 0, 0.5, 0.1578]], "relaxed_in": "r²SCAN", "starting_structure": "a guess, made by putting other elements into another crystal's structure, and relaxing or resizing it with learned potentials"}, "ground_state": {"method": "r²SCAN", "program": "our DFT code", "energy_above_hull_meV_per_atom": 0, "magnetic_order": "none"}, "notes_on_the_results": {"notes": ["Within 1.5 eV of the Fermi level the density of states, per eV and atom and averaged over about 0.1 eV, is highest (1.27) at −0.75 eV. It stays above half of that from −2.12 to −0.53 eV, which reaches beyond those 1.5 eV. Within 1.5 eV of the Fermi level it is lowest (0.35) at −0.10 eV."]}, "run_times": {"this_property": ["Our DFT code, r²SCAN single point with density of states (18 atoms, 224 k-points, 1,456-point k-mesh for the density of states): 37 s on 16 vCPUs (AMD EPYC)."]}}